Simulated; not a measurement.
{"formula": "LaAg2Zn", "space_group": "Fm-3m", "property": "Bader charges", "method": {"name": "r²SCAN, with Bader's analysis of the density", "program": "our DFT code", "known_error": "In our tests on over 100 crystals, our DFT code's and VASP's mean charges of an element differed by 0.01 e in the median, and by about 0.3 e at most, in perchlorates, where our DFT code's match a calculation with all the electrons."}, "notes": ["A Bader charge is not an oxidation state: in a salt it's usually smaller, and in an alloy it also counts how the atoms share the space.", "Our own script averages the atoms' charges, and gives any maximum of the density on a bond between two like atoms of a non-metal or metalloid to those atoms.", "Electrons between the atoms, as in an electride, count as an atom's unless the density has a maximum there."], "structure": {"cell": {"a": 7.069}, "sites": [["La", "4a", 0, 0, 0], ["Ag", "8c", 0.25, 0.25, 0.25], ["Zn", "4b", 0.5, 0.5, 0.5]], "relaxed_in": "r²SCAN", "starting_structure": "a guess, made by putting other elements into a known structure and scaling its cell"}, "values": {"mean_charges_e": {"La": 1.46, "Ag": -0.67, "Zn": -0.11}, "mean_basin_volumes_Å3": {"La": 21.4, "Ag": 23.7, "Zn": 19.5}}, "ground_state": {"method": "r²SCAN", "program": "our DFT code", "energy_above_hull_meV_per_atom": 146, "magnetic_order": "none"}, "run_times": {"this_property": ["Our DFT code, r²SCAN single point with Bader charges (4 atoms, 13×13×13 k-mesh): 11 s on 4 vCPUs (Intel Xeon)."]}}